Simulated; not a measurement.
{"formula": "LaTiF7", "space_group": "P2_1/c", "property": "Bader charges", "method": {"name": "r²SCAN, with Bader's analysis of the density", "program": "our DFT code", "known_error": "In our tests on over 100 crystals, our DFT code's and VASP's mean charges of an element differed by 0.01 e in the median, and by about 0.3 e at most, in perchlorates, where our DFT code's match a calculation with all the electrons."}, "notes": ["Sites are numbered by element in the order of the structure's list, and are given only where an element's atoms differ by 0.05 e or more.", "A Bader charge is not an oxidation state: in a salt it's usually smaller, and in an alloy it also counts how the atoms share the space.", "Our own script averages the atoms' charges, and gives any maximum of the density on a bond between two like atoms of a non-metal or metalloid to those atoms.", "The remaining notes are on the crystal's structure and ground state.", "The gap of a halide in r²SCAN is typically 25 to 35% too narrow, by our tests."], "values": {"mean_charges_e": {"La": 2.44, "Ti": 2.57, "F": -0.72}, "charges_of_unlike_sites_e": {"F1": -0.78, "F2": -0.7, "F3": -0.71, "F4": -0.7, "F5": -0.7, "F6": -0.71, "F7": -0.7}, "mean_basin_volumes_Å3": {"La": 17.8, "Ti": 6.5, "F": 15.5}}, "structure": {"cell": {"a": 9.221, "b": 5.577, "c": 12.375, "beta": 118.7}, "sites": [["La", "4e", 0.1891, 0.2399, 0.2631], ["Ti", "4e", 0.2763, 0.7445, 0.0426], ["F", "4e", 0.039, 0.6167, 0.7259], ["F", "4e", 0.046, 0.7352, 0.9504], ["F", "4e", 0.2632, 0.5534, 0.163], ["F", "4e", 0.2692, 0.0152, 0.1287], ["F", "4e", 0.2875, 0.5616, 0.4241], ["F", "4e", 0.2851, 0.0332, 0.4598], ["F", "4e", 0.4932, 0.2359, 0.3655]], "relaxed_in": "r²SCAN", "starting_structure": "a guess, made by putting other elements into another crystal's structure, and relaxing or resizing it with learned potentials"}, "ground_state": {"method": "r²SCAN", "program": "our DFT code", "energy_above_hull_meV_per_atom": 0, "magnetic_order": "none"}, "notes_on_the_results": {"notes": ["The basins leave out 5% of the cell, where the density is under 0.001 electrons per bohr³."]}, "run_times": {"this_property": ["Our DFT code, r²SCAN single point with Bader charges (36 atoms, 72 k-points): 21 s on 16 vCPUs (AMD EPYC)."]}}